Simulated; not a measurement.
{"formula": "RaSrP6", "space_group": "Cm", "property": "effective masses", "method": {"name": "r²SCAN without spin–orbit coupling or phonons, as the bare bands' conductivity masses, averaged over each edge's carriers at 300 K", "program": "The DFT code and BoltzTraP2 26.3.1"}, "notes": ["A carrier's mass is the harmonic mean over directions.", "The distance to the next band is the least at one k-point, among the states within 0.1 eV of the edge.", "Coordinates of k are in the reciprocal axes of the conventional cell.", "The remaining notes are on the crystal's structure and ground state.", "Nearly all the compounds of Ra from which the hull is built are copies of like elements' compounds, so a missing competing phase is likelier than usual."], "caution": "Some of these results are doubtful; see the notes after them.", "values": {"electron_mass_mₑ": 0.26, "electron_masses_by_direction_mₑ": {"at 8° from c": 0.22, "along b": 0.24, "at 8° from the normal to the bc plane": 0.36}, "electron_density_of_states_mass_mₑ": 0.26, "effective_density_of_conduction_states_at_300_K_per_cm3": 3.4e+18, "conduction_bottom_at": "zone-boundary point k = (0, 0, 0.5)", "distance_to_the_next_conduction_band_eV": 0.6, "hole_mass_mₑ": 0.39, "hole_masses_by_direction_mₑ": {"along b": 0.2, "at 2° from a": 0.39, "at 2° from the normal to the ab plane": 15}, "hole_density_of_states_mass_mₑ": 1.1, "effective_density_of_valence_states_at_300_K_per_cm3": 2.9e+19, "valence_top_at": "Γ", "distance_to_the_next_valence_band_eV": 1.14}, "structure": {"cell": {"a": 9.65, "b": 7.433, "c": 5.941, "beta": 113.46}, "sites": [["Ra", "2a", 0, 0, 0], ["Sr", "2a", 0.323, 0, 0.6995], ["P", "2a", 0.6407, 0, 0.5357], ["P", "2a", 0.6811, 0, 0.1824], ["P", "4b", 0.0216, 0.2504, 0.5338], ["P", "4b", 0.304, 0.246, 0.1998]], "relaxed_in": "r²SCAN", "starting_structure": "a guess, made by putting other elements into another crystal's structure, with its cell estimated from like compounds, by learned potentials and a fit to DFT's volumes"}, "ground_state": {"method": "r²SCAN", "program": "dft", "energy_above_hull_meV_per_atom": 54, "magnetic_order": "none"}, "notes_on_the_results": {"notes": ["The gap of these bands, 0.24 eV, is well under HSE06's with spin–orbit coupling, 0.60, so a light band's mass is probably too light.", "The remaining notes are on the crystal's structure and ground state.", "In r²SCAN, a gap as narrow as this crystal's is often half the real one, or less."], "on_the_method": {"known_error": "These bands' gap is far from HSE06's, which our tests don't cover, and a light band's mass can then be off by a factor of two or more."}}, "run_times": {"this_property": ["r²SCAN single point with band energies, 2 runs (8 atoms, 147 k-points): 22 s (bands at 1 k-point) and 43 s (bands at 88 k-points) on 4 vCPUs (Intel Xeon).", "r²SCAN single point with band energies, 4 runs (8 atoms, 147 k-points): from 25 s (bands at 258 k-points) to 43 s (bands at 320 k-points) on 16 vCPUs (Intel Xeon), summing to 2.3 min.", "BoltzTraP2, band interpolation and Boltzmann transport (8 atoms, 3 bands, 601 irreducible k-points): 8 s on 4 vCPUs (AMD EPYC).", "Together these used 42 vCPU-minutes."]}}